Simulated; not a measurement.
{"formula": "Sc3C2F", "space_group": "Immm", "property": "plasma frequency and Fermi velocity", "method": {"name": "r²SCAN", "program": "The DFT code and BoltzTraP2 26.3.1", "known_error": "In our tests on 28 metals, its plasma frequencies missed the measured ones by 13% in the median and were mostly too high, most of all in the magnets Fe and FeSn, at 1.7 and 2.6 times the measured."}, "notes": ["BoltzTraP2 interpolated the bands from 1173 irreducible k-points. The sums over the Fermi surface are at 300 K, without spin–orbit coupling. The plasma frequency is Drude's, unscreened. All electrons are taken to have one mean free path λ, which isn't calculated. Correlations that make electrons heavier are left out."], "caution": "Some of these results are doubtful; see the notes after them.", "values": {"plasma_frequency_eV": 0.52, "rms_fermi_velocity_1e5_m_per_s": 2.47, "resistivity_times_mean_free_path_1e-16_ohm_m2": 479, "lowest_plasma_frequency_eV": 0.45, "highest_plasma_frequency_eV": 0.63, "resistivity_times_mean_free_path_along_best_axis_1e-16_ohm_m2": 342, "resistivity_times_mean_free_path_along_worst_axis_1e-16_ohm_m2": 610}, "structure": {"cell": {"a": 3.314, "b": 4.624, "c": 10.038}, "sites": [["Sc", "2a", 0, 0, 0], ["Sc", "4i", 0, 0, 0.3138], ["C", "4j", 0.5, 0, 0.1621], ["F", "2d", 0.5, 0, 0.5]], "relaxed_in": "r²SCAN", "starting_structure": "a guess, made by putting other elements into another crystal's structure, and relaxing or resizing it with learned potentials"}, "ground_state": {"method": "r²SCAN", "program": "dft", "energy_above_hull_meV_per_atom": 0, "magnetic_order": "none"}, "notes_on_the_results": {"notes": ["The plasma frequency is 0.63 eV along a, 0.46 along c and 0.45 along b, with a root mean square of 0.52. On their own k-mesh, these sums have 0.022 states per eV and atom at the Fermi level.", "The resistivity times λ is 342 × 10⁻¹⁶ Ω m² along a, 589 along b and 610 along c, with a harmonic mean of 479.", "In this method it has few carriers, whose number rests on a slight overlap of the bands, so these figures are only rough.", "The remaining notes are on the crystal's structure and ground state.", "The ground state's bands, in r²SCAN, touch or overlap only slightly, and that functional can close a real gap."]}, "run_times": {"this_property": ["r²SCAN single point with band energies, 3 runs (6 atoms, 560 k-points): from 10 s (bands at 159 k-points) to 17 s (bands at 320 k-points) on 4 vCPUs (AMD EPYC), summing to 40 s.", "r²SCAN single point with band energies, 2 runs (6 atoms, 560 k-points): 6 s (bands at 438 k-points) and 11 s (bands at 1,173 k-points) on 16 vCPUs (AMD EPYC).", "BoltzTraP2, band interpolation and Boltzmann transport, 3 runs (6 atoms, 3 bands): from 3 s (159 irreducible k-points) to 8 s (1,173 irreducible k-points) on 4 vCPUs (AMD EPYC), summing to 15 s.", "Together these used 8.2 vCPU-minutes."]}}